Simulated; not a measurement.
{"property": "how strain changes a point defect's energies", "host": "polar Hf0.5Zr0.5O2 with its cations ordered", "formula": "HfZrO4", "defect": "F on a site of O paired with Y on a site of Zr", "symbol": "F_O–Y_Zr", "method": "Plane-wave PAW DFT, in a supercell of 144 sites with one k-point away from Γ, Gaussian smearing of 0.01 eV and no symmetry, at 0 K and without vibrations, dispersion or spin–orbit coupling. Each charge starts from its own lowest site, structure and spin, which a search of many sites, rebonded shapes and random moves had found in r²SCAN and HSE06, without strain and with an older build. HSE06 relaxed the atoms to 0.005 eV/Å without strain, and to 0.01 at each strain of the series. DD-r²SCAN and r²SCAN each moved the atoms again, without strain. Each method has its own lattice and elastic constants, and its cutoff's middle is 510 eV in HSE06, 570 eV in DD-r²SCAN and 570 eV in r²SCAN. DD-r²SCAN is a dielectric-dependent global hybrid on r²SCAN, whose 20.5% of exact exchange is the inverse of r²SCAN's optical permittivity. Each relaxed cell was searched for lower electronic states. A strained one starts from the unstrained structure and magnetic order, so another form may come lower under strain. Dipoles come from the stress less the perfect supercell's, averaged over the defect's own symmetry. Charged formation energies have Kumagai and Oba's correction, with r²SCAN's static permittivity and its slope in the strain. Their dipoles take the band edge's own slope, in place of the program's estimated offset.", "known_error": "Against measurements, and as a share of their mean size, HSE06 missed the volumes of 12 dopants in Si, Ge, GaAs and diamond by 20% on average, the pressure shifts of 16 levels in Si, Ge, GaAs and InP by 19%, and the traceless dipoles of 6 defects in Si and diamond by 26%, with every clear sign right. Most of those levels' shifts are largely the band's own. No other host was checked, and so no oxide or nitride.", "definitions": "Strain and stress are positive in tension. The conventional cell's a lies along x and its b in the plane of x and y, and tensors are listed as xx, yy, zz, yz, xz and xy. The elastic dipole is minus the formation energy's slope in the strain, with the atoms' chemical potentials fixed. The relaxation volume is that energy's slope in the pressure, where 1 Å³ is 6.24 meV/GPa. It's the crystal's change of volume at a fixed number of sites. An atom's listed neighbours are only its nearest, and may leave out bonds that are over about a tenth longer. A charged defect's values depend on where its electrons go, and have the Fermi level tied to the valence band's top unless they name the conduction band. Where a strain splits either edge, dipoles and slopes take its mean, while the series takes the highest valence state and the lowest conduction one. Under biaxial strain the crystal is a film on the named plane with a free face, and under uniaxial stress a bar along the named direction with free sides, both by linear elasticity. The values hold only for the printed form and its copies under the host's symmetry. Any form on an unlike site or along an unlike bond wasn't strained, though it can lie close in energy and have slopes of the other sign.", "notes": ["By the search it can also take the charge +1, at which it wasn't strained."], "host_crystal": {"space_group": "Pc", "a_b_c_Å": {"HSE06": [5.256, 5.046, 5.072], "DD-r²SCAN": [5.242, 5.034, 5.059], "r²SCAN": [5.265, 5.051, 5.078]}, "β_in_HSE06_degrees": 90.2, "volume_per_atom_Å3": {"HSE06": 11.21, "DD-r²SCAN": 11.13, "r²SCAN": 11.25}, "bulk_modulus_GPa": {"HSE06": 215, "DD-r²SCAN": 227, "r²SCAN": 214}, "elastic_constants_in_HSE06_GPa": {"C11": 370, "C12": 141, "C13": 105, "C22": 415, "C23": 132, "C25": 3, "C33": 406, "C35": 3, "C44": 95, "C46": -2, "C55": 88, "C66": 130}, "band_gap_eV": {"HSE06": 5.63, "DD-r²SCAN": 6.36, "r²SCAN": 4.47}, "gap_under_pressure_meV_per_GPa": {"HSE06": 10.9, "DD-r²SCAN": 13.5, "r²SCAN": 13.0}, "dipole_to_add_per_unit_charge_for_the_conduction_band_in_HSE06_eV": [-0.3, 3.6, 4.3, 0.0, 0.6, 0.0]}, "states": [{"charge": 0, "net_spin_μB": 0, "structure_in_HSE06": {"point_group_within_0.1_Å": "1", "in_words": "One Y has 6 O at 2.19 to 2.34 Å and 1 F at 2.20 Å, and lies on a site of Zr, which in the perfect crystal has 7 neighbours at a mean 2.16 Å. One F has 1 Hf at 2.18 Å, 1 Y at 2.20 Å, 1 Zr at 2.26 Å and 1 O at 2.41 Å, and lies on a site of O, which in the perfect crystal has 3 neighbours at a mean 2.10 Å.", "nearest_atoms_Å": ["F 0.42 -0.93 -0.41", "Y -0.44 0.91 0.43", "Hf -0.12 -1.92 -2.27", "O 1.01 1.92 1.71", "Zr 2.29 -1.90 0.40", "O -1.71 2.26 1.70", "O -1.56 2.30 -0.94", "O -2.23 -0.20 -0.41", "O -1.04 -0.18 2.31", "O 1.20 1.89 -0.93", "O 1.18 -3.16 -0.92"]}, "Bader_charges_and_volumes_in_HSE06": "Y +2.28 e and 11.3 Å³; F -0.83 e and 11.1 Å³; the perfect host's Hf +2.78 e and 9.7 Å³; the perfect host's O -1.38 e and 11.9 Å³; the perfect host's Zr +2.74 e and 9.8 Å³", "elastic_dipole_eV": {"HSE06": [7.4, 8.8, 9.6, 2.5, 0.0, -1.6], "DD-r²SCAN": [7.5, 8.9, 9.5, 2.6, 0.0, -1.6], "r²SCAN": [7.0, 8.4, 9.1, 2.5, 0.1, -1.5]}, "relaxation_volume_Å3": {"HSE06": 6.3, "DD-r²SCAN": 6.1, "r²SCAN": 6.1}, "slopes_of_the_formation_energy": {"meV_per_%_of_biaxial_strain": {"(0 0 1)": {"HSE06": -106, "DD-r²SCAN": -106, "r²SCAN": -99}}, "meV_per_%_of_strain_under_uniaxial_stress": {"[1 0 0]": {"HSE06": -32, "DD-r²SCAN": -31, "r²SCAN": -29}}}}, {"charge": -2, "net_spin_μB": 0, "structure_in_HSE06": {"point_group_within_0.1_Å": "1", "in_words": "One Y has 1 F at 2.19 Å and 6 O at 2.20 to 2.41 Å, and lies on a site of Zr, which in the perfect crystal has 7 neighbours at a mean 2.16 Å. One F has 1 Hf at 2.11 Å, 1 Y at 2.19 Å, 1 Zr at 2.32 Å and 2 O at 2.46 to 2.52 Å, and lies 0.49 Å from a site of O, which in the perfect crystal has 3 neighbours at a mean 2.10 Å. The host's other largest moves are O by 0.32 Å.", "nearest_atoms_Å": ["F 0.50 -0.75 -0.62", "Y -0.52 0.73 0.63", "Hf -0.20 -2.01 -2.15", "O 0.94 1.81 1.88", "O -1.13 -0.26 2.53", "O -2.32 -0.28 -0.23", "O -1.79 2.17 1.86", "O -1.63 2.18 -0.76", "Zr 2.00 -1.98 0.66", "O 1.12 1.84 -0.75", "O 1.56 -0.93 -2.83", "O 2.93 -0.24 -0.16", "O 1.01 -3.56 1.92"]}, "Bader_charges_and_volumes_in_HSE06": "Y +2.26 e and 11.5 Å³; F -0.85 e and 10.4 Å³", "elastic_dipole_eV": {"HSE06": [6.4, 14.9, 21.1, 2.5, 0.7, -2.0], "DD-r²SCAN": [7.0, 15.2, 22.0, 2.7, 0.7, -1.9], "r²SCAN": [6.2, 14.8, 21.2, 2.3, 0.5, -1.9]}, "relaxation_volume_Å3": {"HSE06": 10.3, "DD-r²SCAN": 10.4, "r²SCAN": 10.4}, "relaxation_volume_with_the_Fermi_level_at_the_conduction_band_Å3": {"HSE06": 6.8, "DD-r²SCAN": 6.0, "r²SCAN": 6.2}, "slopes_of_the_formation_energy": {"meV_per_%_of_biaxial_strain": {"(0 0 1)": {"HSE06": -90, "DD-r²SCAN": -90, "r²SCAN": -82}}, "meV_per_%_of_strain_under_uniaxial_stress": {"[1 0 0]": {"HSE06": 14, "DD-r²SCAN": 14, "r²SCAN": 19}}}}], "levels": [{"transition": "(0/-2)", "notes": ["In r²SCAN it lies outside the gap."], "above_the_valence_band_eV": {"HSE06": 5.44, "DD-r²SCAN": 5.89, "r²SCAN": 4.59}, "growth_of_its_distance_from_the_valence_band_meV_per_GPa": {"HSE06": 12, "DD-r²SCAN": 13, "r²SCAN": 13}, "growth_of_its_distance_from_the_conduction_band_meV_per_GPa": {"HSE06": -1, "DD-r²SCAN": 0, "r²SCAN": 0}}], "agreement_of_the_methods": "Each of the defect's volumes and slopes has 3 methods. Of the 8 that aren't close to zero, they agree on every sign, and their range is a median 9% of the largest size. They agree on the order of the charges' volumes.", "series_in_HSE06": {"hydrostatic_pressure": {"volume_change_%": [-1.5, 0.0, 1.5], "pressure_GPa": [3.38, 0.0, -3.06], "band_gap_eV": [5.668, 5.627, 5.598], "charge_0": {"change_in_formation_energy_meV": [128, 0, -124], "mean_distance_from_Y_to_its_6_nearest_O_Å": [2.247, 2.26, 2.273], "mean_distance_from_F_to_its_1_nearest_Hf_Å": [2.177, 2.178, 2.179]}, "charge_-2": {"change_in_formation_energy_meV": [216, 0, -198], "mean_distance_from_Y_to_its_1_nearest_F_Å": [2.179, 2.19, 2.201], "mean_distance_from_F_to_its_1_nearest_Hf_Å": [2.102, 2.11, 2.118]}, "(0/-2)_above_the_valence_band_eV": [5.487, 5.443, 5.406]}, "biaxial_strain_on_(0 0 1)": {"strain_%": [-2.0, -1.0, 0.0, 1.0, 2.0], "stress_GPa": [-10.21, -4.89, 0.0, 4.36, 8.01], "volume_change_per_unit_strain": 1.42, "band_gap_eV": [5.648, 5.638, 5.627, 5.625, 5.643], "rise_of_the_valence_top_beyond_its_mean_slope_meV": [0, -1, 0, -4, -19], "charge_0": {"change_in_formation_energy_meV": [214, 106, 0, -102, -193], "mean_distance_from_Y_to_its_6_nearest_O_Å": [2.238, 2.249, 2.26, 2.271, 2.283], "mean_distance_from_F_to_its_1_nearest_Hf_Å": [2.186, 2.183, 2.178, 2.172, 2.165]}, "charge_-2": {"change_in_formation_energy_meV": [154, 88, 0, -88, -150], "mean_distance_from_Y_to_its_1_nearest_F_Å": [2.176, 2.184, 2.19, 2.197, 2.206], "mean_distance_from_F_to_its_1_nearest_Hf_Å": [2.089, 2.1, 2.11, 2.12, 2.127]}, "(0/-2)_above_the_valence_band_eV": [5.413, 5.434, 5.443, 5.45, 5.465]}, "uniaxial_stress_along_[1 0 0]": {"strain_%": [-1.0, 0.0, 1.0], "stress_GPa": [-3.24, 0.0, 2.98], "volume_change_per_unit_strain": 0.55, "band_gap_eV": [5.607, 5.627, 5.648], "charge_0": {"change_in_formation_energy_meV": [33, 0, -31], "mean_distance_from_Y_to_its_6_nearest_O_Å": [2.255, 2.26, 2.265], "mean_distance_from_F_to_its_1_nearest_Hf_Å": [2.178, 2.178, 2.177]}, "charge_-2": {"change_in_formation_energy_meV": [-14, 0, 15], "mean_distance_from_Y_to_its_1_nearest_F_Å": [2.19, 2.19, 2.192], "mean_distance_from_F_to_its_1_nearest_Hf_Å": [2.106, 2.11, 2.113]}, "(0/-2)_above_the_valence_band_eV": [5.42, 5.443, 5.466]}}, "run_times": ["HSE06 relaxation and search for lower states of the perfect supercell, in the DFT code (144 atoms): 38 s on one H100.", "HSE06 relaxation and search for lower states, in the DFT code, 2 runs (144 atoms): 58 to 71 s each on one H100.", "HSE06 relaxations and searches for lower states under strain of the perfect supercell, in the DFT code, 2 runs (144 atoms): 71 to 140 s each on one H200.", "HSE06 relaxations and searches for lower states under strain of the perfect supercell, in the DFT code (144 atoms): 72 s on one H100.", "HSE06 relaxations and searches for lower states under strain, in the DFT code, 2 runs (144 atoms): 252 to 405 s each on one H100.", "DD-r²SCAN relaxation and search for lower states of the perfect supercell, in the DFT code (144 atoms): 51 s on one H100.", "DD-r²SCAN relaxation and search for lower states, in the DFT code, 2 runs (144 atoms): 48 to 86 s each on one H100.", "r²SCAN relaxation and search for lower states of the perfect supercell, in the DFT code (144 atoms): 185 s on 8 vCPUs (AMD EPYC).", "r²SCAN relaxation and search for lower states, in the DFT code, 2 runs (144 atoms): 303 to 827 s each on 8 vCPUs (AMD EPYC 9755)."]}